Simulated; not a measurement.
{"reaction": "Nb(CH3)3Cl2 + CH3 → Nb(CH2)(CH3)2Cl2 + CH4", "what": "Abstraction in the gas: CH3 takes H from C.", "about": "One reaction of two uncharged molecules in the gas. The first is a precursor for atomic layer or chemical vapour deposition, a fragment of one or the product of its earlier exchanges, and the other a co-reactant, etchant, by-product or radical that it may meet. Such reactions run where doses overlap, and are only analogues of those on a surface. The reaction was listed by rule, so the same pair may react faster in another way, and its molecules may never have been made. Each is taken as a monomer, though some, such as BH3 and many of Al's, dimerise. Formulas show which atoms are joined, and no multiple bonds.", "method": {"program": "PySCF 2.15.1, in Gaussian basis sets with density fitting. Elements beyond Kr have scalar-relativistic core potentials, and lighter ones no relativity.", "search": "The learned potential OrbMol-v2 searched each molecule's shapes, conformers and spins. It sought the path from random guesses with the bonds half made, and by drawing the free molecules together, and followed each saddle down on both sides. Isomers of one complex are taken to interconvert freely.", "structures": "The lowest few forms of each molecule and the lowest path's saddles were relaxed in ωB97X-D3(BJ), in def2-TZVP with def2-SVP on C and H. So were that path's intermediates, and the reactants' complex and the deepest one where the potential binds them by over 34 kJ/mol, in one whole spin. That functional also gave the harmonic vibrations (by finite differences), the dipoles, the Mayer bond orders and the Hirshfeld charges, whose free atoms are spherical, spin-restricted Hartree–Fock ones.", "energies": "Single points on those structures in def2-TZVPD, with no counterpoise correction. ωB97M-V is the main method, and each molecule has the spin that is lowest in it. Open shells are unrestricted, and so is a singlet saddle, pair's complex or molecule with a partly filled d shell, where ωB97X-D3(BJ) finds that lower. Those states were tested for stability only in that functional, from which the others start. The d⁰ molecules of Cr, Ru and Os were tested too, unless a doubt says otherwise, but are taken as open shells only where all four functionals prefer that by 8 kJ/mol or more, since exact exchange favours it. Other singlet molecules are restricted and untested. r²SCAN has no exact exchange, and usually puts barriers too low. Spin–orbit coupling is left out, but for the levels of free O, OH and halogen atoms, which are from separate first-order PBE0 runs in our DFT code.", "CCSD(T)": "On restricted Hartree–Fock orbitals with a frozen core, in def2-TZVPP, plus MP2's change on going to def2-QZVPP. It isn't extrapolated to a complete basis. Transition metals' outer s and p shells, and the d shells of Ga to Br and In to I, are correlated in these valence bases with no counterpoise correction, which overbinds their saddles and complexes (by up to 26 kJ/mol, or 39%, in a few tests in MP2).", "thermal_terms": "Ideal gases at 1 bar, of rigid rotors with unscaled harmonic vibrations, each in one conformer. The entropy of modes under about 100 cm⁻¹ is damped by Grimme's formula. All the methods share these terms.", "rates": "Transition-state theory from the free reactants over each saddle, with Eckart's tunnelling. That is in series with their meeting, as hard spheres 5 Å across, and with the products' parting, by detailed balance with such a meeting (or for a single product, with its falling apart at kT/h). They're forward rates, in the limit of high pressure, with any complex in a steady state. An error of 10 kJ/mol changes one eightfold at 300 °C. The shared entropies' error can be tenfold too, and isn't in the spread."}, "known_errors": ["Against measurements on small molecules, ωB97M-V missed three of our five marks. Its reaction enthalpies are off by 7 kJ/mol on average (8%) in 27 cases with no transition metal, which passed, and by 20 (24%) in 14 with one, which missed. Its 16 rates of abstraction are off threefold on average, which passed. Its 12 other rates are off twentyfold, and their changes between like cases by 106%, which missed. The worst are its only two of transition metals: Ti(NMe2)4 with NH3 is ten million times too slow, for no known reason, and Fe(CO)4 with H2, which changes spin, 20,000 times too fast. Its 20 activation energies are off by 7 kJ/mol (42%), which missed. In that order CCSD(T), which lacks that Ti case, is off by 6%, 16%, elevenfold, eightfold and 21%. Four more cases have no calculated rate. Nearly all the rates are of silanes and germanes, and none is of Mo, W, Ru, Rh or Ir, nor of an exchange between centres, a silylation, an addition to an oxo or a transfer of O.", "In 47 random cases with a rate, most of them small, a separate search from other random starts gave one over ten times higher in 1 (2%), by 300,000 times, and over ten times lower in 2.", "DFT refines only the potential's lowest saddle for a stage, unless that fails. "], "molecules": {"Nb(CH3)3Cl2": {"spin": "singlet", "reacting_bonds": ["C–H 1.10 Å, order 0.92"], "charges_e": ["Nb +0.79", "C -0.28"], "dipole_D": 0.05, "symmetry_number": 6}, "CH3": {"spin": "doublet", "dipole_D": 0.0, "symmetry_number": 6}, "Nb(CH2)(CH3)2Cl2": {"spin": "doublet", "charges_e": ["Nb +0.76"], "dipole_D": 0.62, "symmetry_number": 2}, "CH4": {"spin": "singlet", "reacting_bonds": ["C–H 1.10 Å, order 1.00"], "dipole_D": 0.0, "symmetry_number": 12}}, "reaction_enthalpy_at_298_K_kJ_mol": {"ωB97M-V": -33.6, "PW6B95-D3(BJ)": -39.6, "PBE0-D3(BJ)": -35.3, "r²SCAN-D4": -34.2, "CCSD(T)": -30.0, "range": "9.6 kJ/mol, 28% of their mean size", "signs": "agree"}, "of_which_zero_point_kJ_mol": 5.7, "reaction_entropy_at_298_K_J_mol_K": 4.4, "ωB97M-V_reaction_free_energy_at_1_bar_kJ_mol": {"100 °C": -35.3, "200 °C": -35.9, "300 °C": -36.4, "400 °C": -36.9}, "paths": [{"whole_spin": "doublet", "tries": 208, "path": "The lowest found. A lower one may exist.", "stages": [{"saddle_between": "the reactants' complex and the products' complex, by descents in DFT", "imaginary_mode_cm-1": "1522i", "enthalpy_over_the_free_reactants_at_298_K_kJ_mol": {"ωB97M-V": 35.2, "PW6B95-D3(BJ)": 21.2, "PBE0-D3(BJ)": 17.1, "r²SCAN-D4": 15.1, "range": "20.1 kJ/mol, 91% of their mean size", "signs": "agree"}, "of_which_zero_point_kJ_mol": -0.9, "entropy_at_298_K_J_mol_K": -127.5, "parting": ["C–H 1.27 Å, order 0.54"], "forming": ["C–H 1.41 Å, order 0.49"], "charge_on_the_first_reactants_atoms_e": -0.04, "spin_on_them": 0.46, "structure_Å": "Nb 0.00 0.00 0.00; C 2.07 0.11 0.24; H 2.40 0.89 0.95; H 2.63 0.44 -0.86; H 2.54 -0.86 0.49; C -1.20 1.71 0.41; H -1.23 2.41 -0.43; H -2.23 1.36 0.63; H -0.81 2.22 1.31; C -0.92 -1.86 -0.48; H -2.00 -1.77 -0.23; H -0.82 -2.11 -1.55; H -0.49 -2.66 0.13; Cl 0.04 0.57 -2.26; Cl -0.27 -0.58 2.25; C 3.46 0.79 -1.95; H 4.48 0.78 -1.53; H 3.08 1.77 -2.23; H 3.25 -0.01 -2.67"}], "lowest_complexes_found": [{"what": "the reactants' complex", "enthalpy_over_the_free_reactants_at_298_K_kJ_mol": {"ωB97M-V": -2.4, "PW6B95-D3(BJ)": -3.1, "PBE0-D3(BJ)": -3.7, "r²SCAN-D4": -1.2, "range": "2.5 kJ/mol, of values near zero", "signs": "too near zero to tell"}, "entropy_at_298_K_J_mol_K": -83.3, "parting": ["C–H 1.10 Å, order 0.92"], "forming": ["C–H 2.84 Å, order 0.00"], "charge_on_the_first_reactants_atoms_e": -0.01, "spin_on_them": 0.03}]}], "rates": {"°C": [100, 200, 300, 400], "log10_rate_constant_cm3_per_molecule_and_s": {"ωB97M-V": [-17.3, -16.4, -15.8, -15.2], "PW6B95-D3(BJ)": [-15.4, -14.9, -14.5, -14.2], "PBE0-D3(BJ)": [-14.9, -14.5, -14.1, -13.8], "r²SCAN-D4": [-14.6, -14.2, -13.9, -13.7], "range": [2.7, 2.2, 1.9, 1.5]}, "ωB97M-V_log10_chance_per_collision": [-8.1, -7.2, -6.6, -6.1], "ωB97M-V_limited_at_300_°C_by": "a saddle", "ωB97M-V_tunnelling_factor_at_the_highest_saddle": [5.2, 2.7, 1.9, 1.6]}, "doubts": ["Some of these results are doubtful; see the notes after them."], "notes_on_the_results": {"doubts": ["In ωB97X-D3(BJ) Nb(CH2)(CH3)2Cl2 has a doublet form at least 174 kJ/mol lower, in which a new C–C bond has formed, so it may not last."]}, "run_times": ["search over shapes, conformers and spins, with the learned potential OrbMol-v2, 4 runs (4 to 15 atoms): 9 to 43 s each on 4 vCPUs (AMD EPYC, Intel Xeon).", "ωB97X-D3(BJ) relaxations and vibrations, and single points in four functionals, in PySCF, 2 runs (14 to 15 atoms): 662 to 2,094 s each on 8 vCPUs (AMD EPYC, Intel Xeon).", "ωB97X-D3(BJ) relaxations and vibrations, and single points in four functionals, in PySCF, 2 runs (4 to 5 atoms): 15 to 17 s each on 4 vCPUs (AMD EPYC).", "search for a reaction's path, with the learned potential OrbMol-v2, 2 runs (19 atoms): 471 to 517 s each on 16 vCPUs (AMD EPYC).", "ωB97X-D3(BJ) saddle search and vibrations, and single points in four functionals, in PySCF (19 atoms): 5,068 s on 8 vCPUs (Intel Xeon).", "ωB97X-D3(BJ) relaxation of a complex, its vibrations, and single points in four functionals, in PySCF (19 atoms): 2,772 s on 8 vCPUs (Intel Xeon).", "CCSD(T) in a triple-zeta basis, and MP2 in that and a quadruple-zeta one, in PySCF (15 atoms): 2,659 s on 16 vCPUs (Intel Xeon).", "CCSD(T) in a triple-zeta basis, and MP2 in that and a quadruple-zeta one, in PySCF, 2 runs (4 to 5 atoms): 7 to 11 s each on 4 vCPUs (AMD EPYC).", "CCSD(T) in a triple-zeta basis, and MP2 in that and a quadruple-zeta one, in PySCF (14 atoms): 8,591 s on 32 vCPUs (AMD EPYC)."]}